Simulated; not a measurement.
{"material": "P4/mbm Hf₃Ge₂(100) on P4₂/nmc ZrO₂(001)", "family": "metals on semiconductors and insulators", "design": {"substrate": "ZrO2 P4_2/nmc", "film": "Hf3Ge2", "fit": 1}, "method": "One abrupt interface between two stoichiometric slabs in vacuum, at 0 K, with the film strained to the substrate. Indices are on the axes of each space group's standard setting. Each crystal was relaxed beforehand in r²SCAN+rVV10 in VASP. The learned potential PET-MAD ranked its faces and endings, and with D3 chose the arrangement, and but for magnetic metals and some other magnets set the film's thinning and inner displacements and each slab's far face, which DFT holds as they are. r²SCAN+rVV10 in our DFT code (PAW, 480 eV, dipole correction) relaxed up to 6 Å on each side of the interface, and the same atoms of each slab alone, for up to three pairs of endings. The values are those of the pair with the highest work of separation less the cost of its two cuts, which is the potential's less what the bare slabs gain in DFT. Band edges are those of the unstrained bulk crystals in HSE06, plus any spin–orbit shift from r²SCAN in VASP, lined up by the atoms' potentials in each slab's middle, and followed to the interface along any field there.", "check_against_measurements": {"summary": "The barriers were compared with published measurements on 249 pairs, whatever face was measured and with a pair's two barriers related by its measured gap, and were 0.45 eV off for electrons and 0.53 for holes (root mean square), with the largest misses on wide gaps. Their differences between two substrates under one metal beat predicting none, though for electrons only narrowly without the gaps of over 5 eV, but those between two metals on one substrate didn't: they were 0.44 eV off against 0.38, though 70% of those measured at 0.2 eV or more had the right sign. The works were compared with those of 62 pairs, mostly from liquid drops on ceramics or glass and then raised by 28% (the median by which the solid metals' calculated surface energies exceed their liquids' measured surface tensions), and were 0.76 J/m² too high on average, most of all on nitrides, SiC and diamond, and their differences were worse than predicting none (1.04 against 0.54 J/m²). The dipole is unchecked. Where two metals' barriers were calculated to differ by 0.65 eV or more, the measured difference was typically a third of that, so a ranking of metals is the calculation's, and may not hold in real contacts. The 25 electron barriers that were calculated at 0.6 eV or less, with 1.5 eV or more for holes, were 0.5 eV too low on average. About a fifth of the library was added after this comparison: most of its magnets, ordered alloys and semimetals, every crystal of over 24 atoms, and those with Pr, Nd or a noble gas. Eleven electron barriers with those metals, seven of them Cr's, were then 0.77 eV off, or 0.43 without Cr on BN, which was 2.2 eV too low. Three more were stopped unfinished.", "properties": {"electron barrier": {"bar": "missed, with an error in a change of substrate of 0.63 eV, against a bar of 0.40 and 1.31 for predicting no change", "least_change_taken_as_resolved": "0.65 eV"}, "hole barrier": {"bar": "missed, with an error in a change of substrate of 0.80 eV, against a bar of 0.40 and 1.71 for predicting no change", "least_change_taken_as_resolved": "0.8 eV"}}, "failed": {"a barrier's change between two metals on one substrate": "an error of 0.44 eV, against a bar of 0.40 and 0.38 for predicting no change", "work of separation": "an error in a change of 1.04 J/m², against a bar of 0.45 and 0.54 for predicting no change"}}, "known_limit": "Against measurements of liquid metals on crystals with a gap, this method's works of separation did worse than predicting no change. They are those of ideal, clean faces, and can be many times the measured ones, above all on diamond, SiC and nitrides.", "warnings": ["Nothing tests how far the two crystals would react in time, or whether this interface could be grown. Other faces, endings or oxygen contents can give very different values."], "substrate": {"formula": "ZrO2", "space_group": "P4_2/nmc", "lattice_lengths_A": [3.596, 3.596, 5.201], "face": "(001)", "cells_in_the_ending": 1, "outer_planes_before_relaxing": "O, Zr at 1.0 Å, O at 2.1 Å, O at 2.6 Å", "on_the_relaxed_bare_face": "each element's outermost atom lies at a depth of 0.0 Å for O and 0.9 Å for Zr", "hse06_gap_eV": 5.69, "r2scan_rvv10_gap_without_spin_orbit_coupling_eV": 4.58, "spin_orbit_coupling_included": true, "bare_ionisation_energy_eV": 8.89, "bare_electron_affinity_eV": 3.19}, "film": {"formula": "Hf3Ge2", "space_group": "P4/mbm", "lattice_lengths_A": [7.088, 7.088, 3.684], "face": "(100)", "cells_in_the_ending": 1, "outer_planes_before_relaxing": "HfGe, HfGe at 1.6 Å, Hf at 2.6 Å", "on_the_relaxed_bare_face": "each element's outermost atom lies at a depth of 0.0 Å for Ge and 0.5 Å for Hf", "note": "The lattice lengths are the unstrained crystal's, and the bare levels the strained film's.", "bare_work_function_eV": 4.18}, "fit": "1 cell of Hf₃Ge₂(100) on 2 of ZrO₂(001), with [001] along [100], in 25.9 Å² and 62 atoms; the film is strained by +1.5% and −2.4% in the plane and +0.7% along its normal", "values": {"electron_barrier_eV": 1.1, "hole_barrier_eV": 4.59, "work_of_separation_J_per_m2": 2.07, "shortest_distance_across_A": 1.99, "interface_dipole_eV": -0.12}, "standard_errors": {"work_of_separation_J_per_m2": 0.01, "electron_barrier_eV": 0.13, "hole_barrier_eV": 0.13, "interface_dipole_eV": 0.23, "shortest_distance_across_A": 0.05}, "definitions": {"electron_barrier_eV": "The substrate's conduction edge less the Fermi level.", "hole_barrier_eV": "The Fermi level less the substrate's valence edge.", "work_of_separation_J_per_m2": "The energy to part the interface into two relaxed slabs, with the film still strained.", "shortest_distance_across_A": "The shortest distance between an atom of the substrate and one of the film.", "interface_dipole_eV": "How far joining raises the film's levels against the substrate's, from where a common vacuum level puts them.", "standard_errors": "Rough allowances for tied endings, a field in a slab, charge in r²SCAN's bands or a semimetal's gap on the k-mesh. They aren't statistical, and leave out the method's own error."}, "search": ["the learned potential PET-MAD, with D3's dispersion, relaxed 32 placings of 2 pairs of endings, and has a work of separation of 2.29 J/m² for this one", "ZrO₂ ends, before relaxing and in one cell of its face, in O, Zr at 1.0 Å, O at 2.1 Å, O at 2.6 Å", "Hf₃Ge₂ ends, before relaxing and in one cell of its face, in HfGe, HfGe at 1.6 Å, Hf at 2.6 Å"], "other_endings": ["in the same DFT with Hf₃Ge₂ ending in Hf, HfGe at 1.1 Å, HfGe at 2.5 Å, which ranks 0.01 J/m² behind: electron barrier 0.84 eV, hole barrier 4.85 eV, dipole −0.57 eV and work of separation 2.06 J/m², with a bare work function of 3.46 eV for Hf₃Ge₂ and Hf–O nearest across (its joined cell's furthest atom, of O, moved 0.33 Å)", "another pair of endings ties with the first, in this ranking or in the potential's alone, so its values could have come first"], "bonding": "shortest distance across 1.99 Å (Hf–O, the film's atom first); contacts within 1.17 times their covalent radii and 0.7 Å of both atoms' shortest: Hf–O 7.7 per nm² at 1.99–2.26 Å, Ge–Zr 7.7 per nm² at 2.91–2.93 Å", "structure": {"cell_A": [[3.596, 0.0, 0.0], [0.0, 7.192, 0.0], [0.0, 0.0, 46.08]], "symbols": "O Zr O O Zr O O Zr O O Zr O O Zr O O Zr O O Zr O O Zr O O Zr O O Zr O O Zr O O Zr O O Zr O O Zr O Hf Ge Hf Hf Ge Hf Ge Hf Hf Ge Hf Ge Hf Hf Ge Hf Ge Hf Hf Ge", "substrate_atoms": 42, "positions_from_the_learned_potential_A": [[1.78, 0.01, 7.03], [1.78, 1.8, 7.98], [3.58, 1.81, 8.92], [1.78, 0.01, 9.65], [3.58, 0.0, 10.62], [3.59, 1.8, 11.62], [1.8, 0.0, 12.23], [1.8, 1.8, 13.24], [0.0, 1.8, 14.28], [1.8, 0.0, 14.8], [0.0, 0.0, 15.84], [0.0, 1.8, 16.88], [1.8, 0.0, 17.4], [1.8, 1.8, 18.44], [0.0, 1.78, 19.52], [1.79, 7.18, 20.05], [3.59, 0.04, 21.05], [3.53, 1.82, 22.14], [1.73, 0.06, 22.66], [1.77, 1.83, 23.72], [3.56, 1.55, 24.79], [1.78, 3.6, 7.03], [1.78, 5.4, 7.98], [3.58, 5.4, 8.92], [1.78, 3.6, 9.65], [3.58, 3.6, 10.62], [3.59, 5.4, 11.62], [1.8, 3.6, 12.23], [1.8, 5.39, 13.24], [0.0, 5.39, 14.28], [1.8, 3.6, 14.8], [0.0, 3.6, 15.84], [0.0, 5.39, 16.88], [1.8, 3.6, 17.4], [1.8, 5.39, 18.44], [0.0, 5.37, 19.49], [1.8, 3.56, 20.03], [0.01, 3.57, 21.01], [3.54, 5.37, 22.04], [1.72, 3.57, 22.66], [1.75, 5.4, 23.52], [3.55, 6.02, 24.41], [1.76, 0.91, 39.05], [1.76, 5.44, 38.28], [3.56, 3.35, 37.99], [3.56, 6.93, 36.82], [1.76, 1.9, 36.54], [1.76, 4.53, 35.6], [1.76, 7.17, 34.66], [3.56, 2.12, 34.4], [3.56, 5.73, 33.24], [1.76, 3.58, 32.99], [1.77, 0.93, 32.04], [1.76, 5.48, 31.09], [3.56, 3.3, 30.85], [3.56, 6.95, 29.71], [1.76, 1.89, 29.34], [1.76, 4.49, 28.56], [1.76, 0.0, 27.57], [3.56, 2.09, 26.96], [3.56, 5.65, 26.36], [1.77, 3.78, 25.92]], "relaxed_positions_A": [[1.78, 0.01, 7.03], [1.78, 1.8, 7.98], [3.58, 1.81, 8.92], [1.78, 0.01, 9.65], [3.58, 0.0, 10.62], [3.59, 1.8, 11.62], [1.8, 0.0, 12.23], [1.8, 1.8, 13.24], [0.0, 1.8, 14.28], [1.8, 0.0, 14.8], [0.0, 0.0, 15.84], [0.0, 1.8, 16.88], [1.8, 0.0, 17.4], [1.8, 1.8, 18.44], [-0.0, 1.78, 19.49], [1.8, 7.19, 20.03], [3.59, 0.05, 21.07], [3.58, 1.82, 22.11], [1.78, 0.07, 22.65], [1.77, 1.83, 23.75], [3.57, 1.55, 24.76], [1.78, 3.6, 7.03], [1.78, 5.4, 7.98], [3.58, 5.4, 8.92], [1.78, 3.6, 9.65], [3.58, 3.6, 10.62], [3.59, 5.4, 11.62], [1.8, 3.6, 12.23], [1.8, 5.39, 13.24], [0.0, 5.39, 14.28], [1.8, 3.6, 14.8], [0.0, 3.6, 15.84], [0.0, 5.39, 16.88], [1.8, 3.6, 17.4], [1.8, 5.39, 18.44], [-0.0, 5.37, 19.45], [1.8, 3.56, 20.01], [-0.0, 3.56, 21.02], [3.58, 5.37, 22.01], [1.78, 3.57, 22.66], [1.78, 5.41, 23.52], [3.58, 6.03, 24.39], [1.77, 0.96, 39.07], [1.77, 5.49, 38.3], [3.57, 3.41, 38.01], [3.57, 6.98, 36.84], [1.77, 1.96, 36.56], [1.77, 4.58, 35.62], [1.78, 7.22, 34.68], [3.57, 2.18, 34.42], [3.57, 5.78, 33.26], [1.78, 3.63, 33.01], [1.78, 0.98, 32.06], [1.77, 5.53, 31.12], [3.57, 3.33, 30.85], [3.57, 6.97, 29.69], [1.78, 1.91, 29.34], [1.78, 4.55, 28.6], [1.78, 0.02, 27.55], [3.57, 2.11, 26.95], [3.58, 5.65, 26.34], [1.78, 3.79, 25.93]], "largest_force_eV_per_A": 0.027}, "run_times": ["structure search with the learned potential PET-MAD and D3 (62 atoms): 177 s on 16 vCPUs (AMD EPYC).", "r²SCAN+rVV10 potentials and edges of a bulk crystal in our DFT code (6 atoms): 4 s on 16 vCPUs (AMD EPYC).", "HSE06 band edges of a bulk crystal in our DFT code (6 atoms): 6 s on 16 vCPUs (AMD EPYC).", "r²SCAN+rVV10 relaxation of a slab in our DFT code, 5 runs (20 to 62 atoms): 56 to 421 s each on 16 vCPUs (Intel Xeon).", "r²SCAN+rVV10 single point of a slab in our DFT code, 5 runs (20 to 62 atoms): 68 to 331 s each on 16 vCPUs (Intel Xeon)."]}